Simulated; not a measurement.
{"formula": "LaPt4P6", "space_group": "C2/c", "property": "orbital make-up of the electronic states", "method": {"name": "r²SCAN, with Löwdin's projections of the states", "program": "our DFT code", "known_error": "In our tests on 61 crystals, our DFT code and VASP agreed within 0.05 eV on a centre and 1 point on a share nine times in ten, but another choice of orbitals often changes a share by 10 to 60% of itself, and typically moves a centre by 0.1 eV, or by 0.3 for an early metal's d and 0.7 for a metal's p."}, "notes": ["Our DFT code projects the states on free atoms' orbitals, made orthogonal by Löwdin's method, and our own script averages over energy, so counts and shares are approximate.", "A shell's centre is the mean energy of the middle 80% of its filled states, over all its element's atoms, and its marks are the means around their 10% and 90% points. Its count includes its share of the bonds, so a formally empty shell has one too.", "Energies are from the Fermi level, and states are counted down to −12 eV, or −17 for La 5d and P 3p. A shell may have gaps between its marks, so its centre is a mean and needn't be a level. Weight in a distant band can pull a mark far out, and the centre too.", "Densities of states are of both spins, and are converged to about 5%, except beside narrow peaks and in dips. Those at the Fermi level are averaged over about 0.1 eV, so beside a steep edge they take in its tail.", "The rest of the states lies in shells that aren't named, such as most elements' outer s, or in no orbital, as between the atoms. Most metals' empty p shells aren't projected on, so their neighbours' counts and shares take in part of that weight.", "The d shell of La is wide enough to take in part of the neighbours' states, so its weight in the filled states and at the Fermi level can be too high.", "The f shell of La is empty in the free atom, so its count is mixed in from other states, and its weight in the filled states and at the Fermi level depends much on the projection.", "These states are calculated without spin–orbit coupling, which would split Pt 5d."], "values": {"filled_shells": {"La 5d": {"electrons_per_atom": 2.0, "centre_eV": -4.64, "lower_mark_eV": -9.3, "upper_mark_eV": -0.7}, "La 4f": {"electrons_per_atom": 0.3, "centre_eV": -3.89, "lower_mark_eV": -5.8, "upper_mark_eV": -1.4}, "Pt 5d": {"electrons_per_atom": 8.7, "centre_eV": -5.04, "lower_mark_eV": -7.3, "upper_mark_eV": -3.4}, "P 3p": {"electrons_per_atom": 3.5, "centre_eV": -5.1, "lower_mark_eV": -8.9, "upper_mark_eV": -2.0}}, "states_at_the_fermi_level_per_eV_per_atom": 0.32, "mean_states_per_eV_per_atom_in_ranges_from_the_fermi_level": {"−1.5 to 0 eV": 0.087, "−0.3 to 0 eV": 0.22, "0 to 0.3 eV": 0.31, "0 to 1.5 eV": 0.5}, "shares_at_the_fermi_level_percent": {"La 5d": 26, "P 3p": 23, "Pt 5d": 14, "La 4f": 3, "the rest": 34}, "states_at_the_fermi_level_per_eV_per_atom_of_its_element": {"La 5d": 0.91, "La 4f": 0.09, "Pt 5d": 0.12, "P 3p": 0.14}}, "structure": {"cell": {"a": 8.277, "b": 8.062, "c": 11.523, "beta": 90.56}, "sites": [["La", "4e", 0, 0.0845, 0.25], ["Pt", "4a", 0, 0, 0], ["Pt", "4b", 0, 0.5, 0], ["Pt", "8f", 0.2206, 0.2159, 0.7502], ["P", "8f", 0.108, 0.4853, 0.6944], ["P", "8f", 0.1369, 0.2469, 0.9493], ["P", "8f", 0.2503, 0.3646, 0.4484]], "relaxed_in": "r²SCAN", "starting_structure": "a guess, made by putting other elements into another crystal's structure, and relaxing or resizing it with learned potentials"}, "ground_state": {"method": "r²SCAN", "program": "our DFT code", "energy_above_hull_meV_per_atom": 44, "magnetic_order": "none"}, "notes_on_the_results": {"notes": ["Within 1.5 eV of the Fermi level the density of states, per eV and atom and averaged over about 0.1 eV, is highest (0.91) at +1.35 eV. Unaveraged, it is under 0.002, as in a gap or a very light band, from about −1.18 to −0.78 eV.", "The remaining notes are on the crystal's structure and ground state.", "The ground state's Fermi level lies about 0.8 eV above a gap of about 0.4 eV, with 2 electrons between them for every 22 atoms."]}, "run_times": {"this_property": ["Our DFT code, r²SCAN single point with density of states (22 atoms, 108 k-points, 864-point k-mesh for the density of states): 61 s on 16 vCPUs (AMD EPYC)."]}}